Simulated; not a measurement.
{"material": "Fd-3m LaRu₂(110) on Cmc2₁ HfGeTe₄(010)", "family": "metals on semiconductors and insulators", "design": {"substrate": "HfGeTe4", "film": "LaRu2", "fit": 1}, "method": "One abrupt interface between two stoichiometric slabs in vacuum, at 0 K, with the film strained to the substrate. Indices are on the axes of each space group's standard setting. Each crystal was relaxed beforehand in r²SCAN+rVV10 in VASP. The learned potential PET-MAD ranked its faces and endings, and with D3 chose the arrangement, and but for magnetic metals and some other magnets set the film's thinning and inner displacements and each slab's far face, which DFT holds as they are. r²SCAN+rVV10 in our DFT code (PAW, 480 eV, dipole correction) relaxed up to 6 Å on each side of the interface, and the same atoms of each slab alone, for up to three pairs of endings. The values are those of the pair with the highest work of separation less the cost of its two cuts, which is the potential's less what the bare slabs gain in DFT. Band edges are those of the unstrained bulk crystals in HSE06, plus any spin–orbit shift from r²SCAN in VASP, lined up by the atoms' potentials in each slab's middle, and followed to the interface along any field there.", "check_against_measurements": {"summary": "The barriers were compared with published measurements on 249 pairs, whatever face was measured and with a pair's two barriers related by its measured gap, and were 0.45 eV off for electrons and 0.53 for holes (root mean square), with the largest misses on wide gaps. Their differences between two substrates under one metal beat predicting none, though for electrons only narrowly without the gaps of over 5 eV, but those between two metals on one substrate didn't: they were 0.44 eV off against 0.38, though 70% of those measured at 0.2 eV or more had the right sign. The works were compared with those of 62 pairs, mostly from liquid drops on ceramics or glass and then raised by 28% (the median by which the solid metals' calculated surface energies exceed their liquids' measured surface tensions), and were 0.76 J/m² too high on average, most of all on nitrides, SiC and diamond, and their differences were worse than predicting none (1.04 against 0.54 J/m²). The dipole is unchecked. Where two metals' barriers were calculated to differ by 0.65 eV or more, the measured difference was typically a third of that, so a ranking of metals is the calculation's, and may not hold in real contacts. The 25 electron barriers that were calculated at 0.6 eV or less, with 1.5 eV or more for holes, were 0.5 eV too low on average. About a fifth of the library was added after this comparison: most of its magnets, ordered alloys and semimetals, every crystal of over 24 atoms, and those with Pr, Nd or a noble gas. Eleven electron barriers with those metals, seven of them Cr's, were then 0.77 eV off, or 0.43 without Cr on BN, which was 2.2 eV too low. Three more were stopped unfinished.", "properties": {"electron barrier": {"bar": "missed, with an error in a change of substrate of 0.63 eV, against a bar of 0.40 and 1.31 for predicting no change", "least_change_taken_as_resolved": "0.65 eV"}, "hole barrier": {"bar": "missed, with an error in a change of substrate of 0.80 eV, against a bar of 0.40 and 1.71 for predicting no change", "least_change_taken_as_resolved": "0.8 eV"}}, "failed": {"a barrier's change between two metals on one substrate": "an error of 0.44 eV, against a bar of 0.40 and 0.38 for predicting no change", "work of separation": "an error in a change of 1.04 J/m², against a bar of 0.45 and 0.54 for predicting no change"}}, "known_limit": "Against measurements of liquid metals on crystals with a gap, this method's works of separation did worse than predicting no change. They are those of ideal, clean faces, and can be many times the measured ones, above all on diamond, SiC and nitrides. Our DFT code often warns that a k-mesh, which is shifted off Γ, lacks the crystal's symmetry. For 107 bulk crystals with that warning, the HSE06 gaps were within 0.1 eV of VASP's. Its effect on the slabs is untested.", "warnings": ["Spin–orbit coupling may close or invert HfGeTe₄'s gap, which these edges don't allow for, so they may be out by a few tenths of an eV.", "Nothing tests how far the two crystals would react in time, or whether this interface could be grown. Other faces, endings or oxygen contents can give very different values."], "caution": "Some of these results are doubtful; see the notes after them.", "substrate": {"formula": "HfGeTe4", "space_group": "Cmc2_1", "lattice_lengths_A": [3.98, 16.195, 11.036], "face": "(010)", "cells_in_the_ending": 1, "outer_planes_before_relaxing": "Te, Te at 1.3 Å, Te at 1.6 Å, Hf at 2.2 Å", "on_the_relaxed_bare_face": "each element's outermost atom lies at a depth of 0.0 Å for Te, 2.1 Å for Hf and 3.3 Å for Ge", "hse06_gap_eV": 0.65, "r2scan_rvv10_gap_without_spin_orbit_coupling_eV": 0.48, "spin_orbit_coupling_included": true, "bare_ionisation_energy_eV": 4.66, "bare_electron_affinity_eV": 4.01}, "film": {"formula": "LaRu2", "space_group": "Fd-3m", "lattice_lengths_A": [7.657, 7.657, 7.657], "face": "(110)", "cells_in_the_ending": 1, "outer_planes_before_relaxing": "Ru₂, La₂Ru₂ at 1.4 Å, Ru₂ at 2.7 Å", "on_the_relaxed_bare_face": "each element's outermost atom lies at a depth of 0.0 Å for Ru and 0.6 Å for La", "note": "The lattice lengths are the unstrained crystal's, and the bare levels the strained film's.", "bare_work_function_eV": 3.68}, "fit": "2 cells of LaRu₂(110) on 2 of HfGeTe₄(010), with [001] along [100], in 87.8 Å² and 132 atoms; the film is strained by +4.0% and +1.9% in the plane and −5.7% along its normal", "values": {"electron_barrier_eV": 0.19, "hole_barrier_eV": 0.46, "work_of_separation_J_per_m2": 1.57, "shortest_distance_across_A": 2.49, "interface_dipole_eV": -0.53}, "standard_errors": {"work_of_separation_J_per_m2": 0.02, "electron_barrier_eV": 0.2, "hole_barrier_eV": 0.2, "interface_dipole_eV": 0.29, "shortest_distance_across_A": 0.01}, "definitions": {"electron_barrier_eV": "The substrate's conduction edge less the Fermi level.", "hole_barrier_eV": "The Fermi level less the substrate's valence edge.", "work_of_separation_J_per_m2": "The energy to part the interface into two relaxed slabs, with the film still strained.", "shortest_distance_across_A": "The shortest distance between an atom of the substrate and one of the film.", "interface_dipole_eV": "How far joining raises the film's levels against the substrate's, from where a common vacuum level puts them.", "standard_errors": "Rough allowances for tied endings, a field in a slab, charge in r²SCAN's bands or a semimetal's gap on the k-mesh. They aren't statistical, and leave out the method's own error."}, "search": ["the learned potential PET-MAD, with D3's dispersion, relaxed 30 placings of 3 pairs of endings, and has a work of separation of 1.68 J/m² for this one", "HfGeTe₄ ends, before relaxing and in one cell of its face, in Te, Te at 1.3 Å, Te at 1.6 Å, Hf at 2.2 Å", "LaRu₂ ends, before relaxing and in one cell of its face, in Ru₂, La₂Ru₂ at 1.4 Å, Ru₂ at 2.7 Å"], "other_endings": ["in the same DFT with LaRu₂ ending in Ru, La₂Ru₂ at 1.4 Å, Ru₂ at 2.7 Å (the cut goes through a plane of Ru₂, and leaves it partly filled, with Ru), which ranks 0.03 J/m² behind: electron barrier 0.19 eV, hole barrier 0.46 eV, dipole −0.94 eV and work of separation 1.54 J/m², with a bare work function of 3.26 eV for LaRu₂ and Ru–Te nearest across (its joined cell's furthest atom, of La, moved 0.88 Å; less sure, for charge in r²SCAN's own bands)", "in the same DFT with LaRu₂ ending in La₂Ru₂, Ru₂ at 1.4 Å, La₂Ru₂ at 2.7 Å, which ranks 0.29 J/m² behind: electron barrier 0.36 eV, hole barrier 0.29 eV, dipole −1.62 eV and work of separation 1.32 J/m², with a bare work function of 2.76 eV for LaRu₂ and Ru–Te nearest across (its joined cell's furthest atom, of La, moved 1.04 Å)", "another pair of endings ties with the first, in this ranking or in the potential's alone, so its values could have come first"], "bonding": "shortest distance across 2.49 Å (Ru–Te, the film's atom first); contacts within 1.17 times their covalent radii and 0.7 Å of both atoms' shortest: Ru–Te 13.7 per nm² at 2.49–2.95 Å, Ru–Hf 2.3 per nm² at 2.82–2.83 Å, La–Te 4.6 per nm² at 3.00–3.35 Å", "structure": {"cell_A": [[7.961, 0.0, 0.0], [0.0, 11.036, 0.0], [0.0, 0.0, 50.4]], "symbols": "Te Te Te Hf Te Ge Ge Te Hf Te Te Te Te Te Te Hf Te Ge Ge Te Hf Te Te Te Te Te Te Hf Te Ge Ge Te Hf Te Te Te Te Te Te Hf Te Ge Ge Te Hf Te Te Te Te Te Te Hf Te Ge Ge Te Hf Te Te Te Te Te Te Hf Te Ge Ge Te Hf Te Te Te La La Ru Ru Ru Ru La La Ru Ru Ru Ru La La Ru Ru Ru Ru La La Ru Ru Ru Ru La La Ru Ru Ru Ru La La Ru Ru Ru Ru La La Ru Ru Ru Ru La La Ru Ru Ru Ru La La Ru Ru Ru Ru La La Ru Ru Ru Ru", "substrate_atoms": 72, "positions_from_the_learned_potential_A": [[3.98, 10.69, 7.11], [3.98, 2.1, 8.35], [1.98, 8.02, 8.7], [1.99, 0.03, 9.23], [1.99, 4.68, 10.36], [3.98, 7.64, 10.46], [1.99, 2.11, 11.14], [3.98, 10.21, 11.24], [0.0, 5.53, 12.36], [0.0, 2.52, 12.89], [1.99, 7.59, 13.19], [1.99, 5.19, 14.53], [1.99, 10.71, 15.14], [1.99, 2.07, 16.48], [3.98, 8.04, 16.79], [3.98, 0.01, 17.31], [0.0, 4.68, 18.46], [1.99, 7.61, 18.53], [3.98, 2.09, 19.24], [1.99, 10.2, 19.31], [1.99, 5.53, 20.46], [1.99, 2.52, 20.98], [0.0, 7.59, 21.29], [3.98, 5.19, 22.62], [3.98, 10.71, 23.24], [3.98, 2.07, 24.58], [1.99, 8.04, 24.88], [2.0, 0.01, 25.38], [1.99, 4.71, 26.63], [3.99, 7.64, 26.69], [2.06, 2.1, 27.29], [3.98, 10.21, 27.42], [7.89, 5.8, 28.46], [0.11, 1.72, 29.2], [1.97, 7.86, 29.51], [1.73, 4.59, 30.25], [0.0, 10.69, 7.11], [0.0, 2.1, 8.35], [5.96, 8.02, 8.7], [5.97, 0.03, 9.23], [5.97, 4.68, 10.36], [7.96, 7.64, 10.46], [5.97, 2.11, 11.14], [7.96, 10.21, 11.24], [3.98, 5.53, 12.36], [3.98, 2.52, 12.89], [5.97, 7.59, 13.19], [5.97, 5.19, 14.53], [5.97, 10.71, 15.14], [5.97, 2.07, 16.48], [7.96, 8.04, 16.79], [7.96, 0.01, 17.31], [3.98, 4.68, 18.46], [5.97, 7.61, 18.53], [7.96, 2.09, 19.24], [5.97, 10.2, 19.31], [5.97, 5.53, 20.46], [5.97, 2.52, 20.98], [3.98, 7.59, 21.29], [7.96, 5.19, 22.62], [7.96, 10.71, 23.24], [7.96, 2.07, 24.58], [5.97, 8.04, 24.88], [5.96, 11.03, 25.38], [5.91, 4.64, 26.69], [7.95, 7.67, 26.55], [6.05, 2.01, 27.34], [7.95, 10.16, 27.33], [3.99, 5.58, 28.72], [4.04, 2.22, 29.16], [5.87, 7.77, 29.73], [6.38, 4.42, 30.53], [2.9, 1.17, 42.86], [0.02, 3.98, 43.29], [5.79, 5.38, 42.69], [5.81, 2.48, 42.68], [3.97, 3.93, 41.56], [7.76, 1.21, 41.51], [6.85, 3.96, 40.19], [4.81, 1.19, 40.18], [1.81, 2.64, 40.61], [1.82, 5.24, 40.59], [7.91, 1.18, 39.04], [3.82, 3.94, 39.05], [2.86, 1.17, 37.77], [0.9, 3.93, 37.77], [5.86, 5.31, 37.77], [5.86, 2.55, 37.77], [3.87, 3.93, 36.5], [7.85, 1.17, 36.5], [6.78, 3.92, 35.37], [4.88, 1.11, 35.1], [2.01, 2.45, 35.22], [1.99, 5.34, 35.23], [0.1, 1.03, 34.02], [3.91, 3.92, 33.93], [3.05, 1.16, 32.11], [0.82, 3.87, 33.0], [5.91, 5.34, 32.89], [5.81, 2.61, 32.58], [4.01, 4.02, 31.28], [7.5, 1.14, 31.64], [2.9, 6.69, 42.86], [0.02, 9.5, 43.29], [5.79, 10.9, 42.69], [5.81, 8.0, 42.68], [3.97, 9.44, 41.56], [7.76, 6.72, 41.51], [6.85, 9.47, 40.19], [4.81, 6.71, 40.18], [1.81, 8.16, 40.61], [1.82, 10.76, 40.59], [7.91, 6.69, 39.04], [3.82, 9.46, 39.05], [2.86, 6.69, 37.77], [0.9, 9.45, 37.77], [5.86, 10.82, 37.77], [5.86, 8.07, 37.77], [3.87, 9.45, 36.5], [7.85, 6.68, 36.5], [6.89, 9.46, 35.1], [4.89, 6.78, 35.25], [1.91, 8.02, 35.0], [1.98, 10.77, 34.95], [7.9, 6.8, 33.96], [3.7, 9.44, 33.76], [3.1, 6.7, 32.39], [0.68, 9.45, 32.01], [5.78, 10.75, 32.46], [6.06, 7.98, 32.48], [4.19, 9.39, 31.32], [7.93, 6.55, 31.14]], "relaxed_positions_A": [[3.98, 10.69, 7.11], [3.98, 2.1, 8.35], [1.98, 8.02, 8.7], [1.99, 0.03, 9.23], [1.99, 4.68, 10.36], [3.98, 7.64, 10.46], [1.99, 2.11, 11.14], [3.98, 10.21, 11.24], [0.0, 5.53, 12.36], [0.0, 2.52, 12.89], [1.99, 7.59, 13.19], [1.99, 5.19, 14.53], [1.99, 10.71, 15.14], [1.99, 2.07, 16.48], [3.98, 8.04, 16.79], [3.98, 0.01, 17.31], [0.0, 4.68, 18.46], [1.99, 7.61, 18.53], [3.98, 2.09, 19.24], [1.99, 10.2, 19.31], [1.99, 5.53, 20.46], [1.99, 2.52, 20.98], [0.0, 7.59, 21.29], [3.98, 5.19, 22.62], [3.98, 10.71, 23.24], [3.98, 2.07, 24.58], [1.99, 8.04, 24.88], [2.01, 0.02, 25.39], [2.01, 4.68, 26.82], [3.99, 7.61, 26.67], [2.09, 2.04, 27.46], [3.98, 10.19, 27.38], [7.88, 5.83, 28.61], [0.11, 1.76, 29.3], [1.91, 7.91, 29.62], [1.67, 4.66, 30.43], [0.0, 10.69, 7.11], [0.0, 2.1, 8.35], [5.96, 8.02, 8.7], [5.97, 0.03, 9.23], [5.97, 4.68, 10.36], [7.96, 7.64, 10.46], [5.97, 2.11, 11.14], [7.96, 10.21, 11.24], [3.98, 5.53, 12.36], [3.98, 2.52, 12.89], [5.97, 7.59, 13.19], [5.97, 5.19, 14.53], [5.97, 10.71, 15.14], [5.97, 2.07, 16.48], [7.96, 8.04, 16.79], [7.96, 0.01, 17.31], [3.98, 4.68, 18.46], [5.97, 7.61, 18.53], [7.96, 2.09, 19.24], [5.97, 10.2, 19.31], [5.97, 5.53, 20.46], [5.97, 2.52, 20.98], [3.98, 7.59, 21.29], [7.96, 5.19, 22.62], [7.96, 10.71, 23.24], [7.96, 2.07, 24.58], [5.97, 8.04, 24.88], [5.95, 11.05, 25.4], [5.86, 4.62, 26.91], [7.95, 7.66, 26.58], [5.98, 1.98, 27.53], [7.96, 10.18, 27.33], [3.95, 5.69, 28.93], [4.0, 2.03, 29.4], [5.9, 7.82, 29.82], [6.4, 4.44, 30.69], [2.81, 1.34, 43.0], [-0.07, 4.14, 43.43], [5.69, 5.55, 42.82], [5.72, 2.65, 42.82], [3.87, 4.09, 41.69], [7.66, 1.37, 41.65], [6.75, 4.12, 40.32], [4.72, 1.36, 40.31], [1.71, 2.81, 40.74], [1.72, 5.4, 40.73], [7.81, 1.34, 39.17], [3.72, 4.11, 39.18], [2.76, 1.34, 37.9], [0.81, 4.1, 37.91], [5.76, 5.47, 37.9], [5.77, 2.72, 37.9], [3.78, 4.1, 36.63], [7.76, 1.33, 36.63], [6.72, 4.07, 35.48], [4.8, 1.28, 35.37], [1.99, 2.55, 35.39], [1.91, 5.5, 35.41], [-0.12, 1.21, 34.23], [3.97, 4.02, 34.04], [2.97, 1.32, 32.43], [0.72, 3.95, 33.19], [5.76, 5.45, 32.94], [5.82, 2.63, 32.58], [3.99, 4.07, 31.23], [7.8, 1.11, 31.77], [2.81, 6.86, 43.0], [-0.07, 9.66, 43.43], [5.69, 11.07, 42.82], [5.72, 8.16, 42.82], [3.87, 9.61, 41.69], [7.66, 6.89, 41.65], [6.75, 9.64, 40.32], [4.72, 6.87, 40.31], [1.71, 8.33, 40.74], [1.72, 10.92, 40.73], [7.81, 6.86, 39.17], [3.72, 9.63, 39.18], [2.76, 6.86, 37.9], [0.81, 9.61, 37.91], [5.76, 10.99, 37.9], [5.77, 8.23, 37.9], [3.78, 9.62, 36.63], [7.76, 6.85, 36.63], [6.81, 9.61, 35.3], [4.79, 6.91, 35.45], [1.82, 8.16, 35.1], [1.91, 11.02, 35.11], [7.83, 6.95, 34.11], [3.54, 9.58, 34.01], [2.96, 6.77, 32.59], [0.59, 9.65, 32.14], [5.72, 11.08, 32.76], [5.98, 7.96, 32.68], [4.36, 9.51, 31.68], [7.9, 6.65, 31.32]], "largest_force_eV_per_A": 0.079}, "notes_on_the_results": {"warnings": ["The Fermi level has reached r²SCAN's own conduction band, whose carriers hold it back, so the barriers are less sure. The edges are read just behind the relaxed atoms."]}, "run_times": ["structure search with the learned potential PET-MAD and D3 (132 atoms): 440 s on 16 vCPUs (AMD EPYC).", "r²SCAN+rVV10 potentials and edges of a bulk crystal in our DFT code (12 atoms): 13 s on 16 vCPUs (Intel Xeon).", "HSE06 band edges of a bulk crystal in our DFT code (12 atoms): 47 s on 16 vCPUs (Intel Xeon).", "r²SCAN+rVV10 relaxation of a slab in our DFT code, 7 runs (60 to 132 atoms): 127 to 1,178 s each on 16 vCPUs (AMD EPYC, Intel Xeon).", "r²SCAN+rVV10 single point of a slab in our DFT code, 3 runs (132 atoms): 393 to 460 s each on 60 vCPUs (Intel Xeon).", "r²SCAN+rVV10 single point of a slab in our DFT code, 4 runs (60 to 72 atoms): 94 to 275 s each on 16 vCPUs (AMD EPYC, Intel Xeon)."]}